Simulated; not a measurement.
{"material": "P6₃/mmc Pt₂Si₃(10-10) on P2₁/m HfSe₃(101)", "family": "metals on semiconductors and insulators", "design": {"substrate": "HfSe3", "film": "Pt2Si3", "fit": 1}, "method": "One abrupt interface between two stoichiometric slabs in vacuum, at 0 K, with the film strained to the substrate. Indices are on the axes of each space group's standard setting. Each crystal was relaxed beforehand in r²SCAN+rVV10 in VASP. The learned potential PET-MAD ranked its faces and endings, and with D3 chose the arrangement, and but for magnetic metals and some other magnets set the film's thinning and inner displacements and each slab's far face, which DFT holds as they are. r²SCAN+rVV10 in our DFT code (PAW, 480 eV, dipole correction) relaxed up to 6 Å on each side of the interface, and the same atoms of each slab alone, for up to three pairs of endings. The values are those of the pair with the highest work of separation less the cost of its two cuts, which is the potential's less what the bare slabs gain in DFT. Band edges are those of the unstrained bulk crystals in HSE06, plus any spin–orbit shift from r²SCAN in VASP, lined up by the atoms' potentials in each slab's middle, and followed to the interface along any field there.", "check_against_measurements": {"summary": "The barriers were compared with published measurements on 249 pairs, whatever face was measured and with a pair's two barriers related by its measured gap, and were 0.45 eV off for electrons and 0.53 for holes (root mean square), with the largest misses on wide gaps. Their differences between two substrates under one metal beat predicting none, though for electrons only narrowly without the gaps of over 5 eV, but those between two metals on one substrate didn't: they were 0.44 eV off against 0.38, though 70% of those measured at 0.2 eV or more had the right sign. The works were compared with those of 62 pairs, mostly from liquid drops on ceramics or glass and then raised by 28% (the median by which the solid metals' calculated surface energies exceed their liquids' measured surface tensions), and were 0.76 J/m² too high on average, most of all on nitrides, SiC and diamond, and their differences were worse than predicting none (1.04 against 0.54 J/m²). The dipole is unchecked. Where two metals' barriers were calculated to differ by 0.65 eV or more, the measured difference was typically a third of that, so a ranking of metals is the calculation's, and may not hold in real contacts. The 25 electron barriers that were calculated at 0.6 eV or less, with 1.5 eV or more for holes, were 0.5 eV too low on average. About a fifth of the library was added after this comparison: most of its magnets, ordered alloys and semimetals, every crystal of over 24 atoms, and those with Pr, Nd or a noble gas. Eleven electron barriers with those metals, seven of them Cr's, were then 0.77 eV off, or 0.43 without Cr on BN, which was 2.2 eV too low. Three more were stopped unfinished.", "properties": {"electron barrier": {"bar": "missed, with an error in a change of substrate of 0.63 eV, against a bar of 0.40 and 1.31 for predicting no change", "least_change_taken_as_resolved": "0.65 eV"}, "hole barrier": {"bar": "missed, with an error in a change of substrate of 0.80 eV, against a bar of 0.40 and 1.71 for predicting no change", "least_change_taken_as_resolved": "0.8 eV"}}, "failed": {"a barrier's change between two metals on one substrate": "an error of 0.44 eV, against a bar of 0.40 and 0.38 for predicting no change", "work of separation": "an error in a change of 1.04 J/m², against a bar of 0.45 and 0.54 for predicting no change"}}, "known_limit": "Against measurements of liquid metals on crystals with a gap, this method's works of separation did worse than predicting no change. They are those of ideal, clean faces, and can be many times the measured ones, above all on diamond, SiC and nitrides.", "warnings": ["Nothing tests whether the two crystals would react, or whether this interface could be grown. Other faces, endings or oxygen contents can give very different values."], "caution": "Some of these results are doubtful; see the notes after them.", "substrate": {"formula": "HfSe3", "space_group": "P2_1/m", "lattice_lengths_A": [5.377, 3.723, 9.495], "face": "(101)", "cells_in_the_ending": 1, "outer_planes_before_relaxing": "Se₂, HfSe at 1.4 Å, HfSe at 1.9 Å", "hse06_gap_eV": 0.83, "r2scan_rvv10_gap_without_spin_orbit_coupling_eV": 0.45, "spin_orbit_coupling_included": true, "bare_ionisation_energy_eV": 5.47, "bare_electron_affinity_eV": 4.65}, "film": {"formula": "Pt2Si3", "space_group": "P6_3/mmc", "lattice_lengths_A": [3.903, 3.903, 12.003], "face": "(10-10)", "cells_in_the_ending": 1, "outer_planes_before_relaxing": "Si, Pt₂Si₂ at 1.1 Å, Pt₂Si₂ at 2.3 Å", "note": "The lattice lengths are the unstrained crystal's, and the bare levels the strained film's.", "bare_work_function_eV": 4.88}, "fit": "1 cell of Pt₂Si₃(10-10) on 1 of HfSe₃(101), with [1-210] along [010], in 42.8 Å² and 80 atoms; the film is strained by −4.2% and −4.6% in the plane and +5.8% along its normal", "values": {"electron_barrier_eV": 0.83, "hole_barrier_eV": -0.0, "work_of_separation_J_per_m2": 1.03, "shortest_distance_across_A": 2.28, "interface_dipole_eV": -0.6}, "standard_errors": {"electron_barrier_eV": 0.2, "hole_barrier_eV": 0.2, "interface_dipole_eV": 0.2}, "definitions": {"electron_barrier_eV": "The substrate's conduction edge less the Fermi level.", "hole_barrier_eV": "The Fermi level less the substrate's valence edge.", "work_of_separation_J_per_m2": "The energy to part the interface into two relaxed slabs, with the film still strained.", "shortest_distance_across_A": "The shortest distance between an atom of the substrate and one of the film.", "interface_dipole_eV": "How far joining raises the film's levels against the substrate's, from where a common vacuum level puts them.", "standard_errors": "Rough allowances for tied endings, a field in a slab, charge in r²SCAN's bands or a semimetal's gap on the k-mesh. They aren't statistical, and leave out the method's own error."}, "search": ["the learned potential PET-MAD, with D3's dispersion, relaxed 32 placings of 2 pairs of endings, and has a work of separation of 0.99 J/m² for this one", "HfSe₃ ends, before relaxing and in one cell of its face, in Se₂, HfSe at 1.4 Å, HfSe at 1.9 Å", "Pt₂Si₃ ends, before relaxing and in one cell of its face, in Si, Pt₂Si₂ at 1.1 Å, Pt₂Si₂ at 2.3 Å"], "other_endings": ["in the same DFT with HfSe₃ ending in Se, HfSe at 1.9 Å, which ranks 0.06 J/m² behind: electron barrier 0.46 eV, hole barrier 0.37 eV, dipole −0.12 eV and work of separation 1.02 J/m² (its joined cell's furthest atom, of Se, moved 3.35 Å; less sure, for a rearranged joined cell)"], "bonding": "shortest distance across 2.28 Å (Si–Se, the film's atom first); contacts within 1.17 times their covalent radii and 0.7 Å of both atoms' shortest: Si–Se 7.0 per nm² at 2.28–2.52 Å", "structure": {"cell_A": [[3.723, 0.0, 0.0], [0.0, 11.502, 0.0], [0.0, 0.0, 50.4]], "symbols": "Se Se Se Hf Hf Se Se Se Se Se Se Hf Hf Se Se Se Se Se Se Hf Hf Se Se Se Se Se Se Hf Hf Se Se Se Se Se Se Hf Hf Se Se Se Si Pt Pt Si Si Pt Pt Si Si Si Si Pt Pt Si Si Pt Pt Si Si Si Si Pt Pt Si Si Pt Pt Si Si Si Si Pt Pt Si Si Pt Pt Si Si Si", "substrate_atoms": 40, "positions_from_the_learned_potential_A": [[0.93, 5.64, 7.24], [2.79, 8.57, 7.5], [2.79, 0.48, 8.44], [0.93, 9.96, 8.77], [2.79, 6.22, 9.14], [0.93, 4.21, 9.12], [0.93, 7.77, 10.37], [2.8, 10.9, 10.54], [0.93, 2.46, 11.73], [2.79, 5.42, 11.95], [2.79, 9.04, 13.07], [0.93, 7.04, 13.09], [2.79, 3.08, 13.61], [0.93, 1.07, 13.63], [0.93, 4.69, 14.73], [2.79, 7.66, 14.99], [0.93, 10.87, 16.11], [2.79, 2.34, 16.37], [2.79, 5.96, 17.47], [0.93, 3.95, 17.49], [2.79, 11.49, 18.01], [0.93, 9.49, 18.03], [0.93, 1.6, 19.14], [2.79, 4.57, 19.39], [0.93, 7.78, 20.51], [2.79, 10.75, 20.77], [2.79, 2.87, 21.87], [0.93, 0.86, 21.9], [2.79, 8.41, 22.41], [0.93, 6.4, 22.43], [0.93, 10.01, 23.6], [2.79, 1.47, 23.78], [0.85, 4.69, 24.57], [2.8, 7.6, 25.14], [2.78, 11.11, 26.54], [0.93, 9.12, 26.33], [2.65, 5.05, 26.36], [0.63, 3.13, 27.08], [0.97, 6.68, 27.77], [2.71, 9.59, 28.38], [0.22, 9.32, 43.16], [2.09, 8.07, 42.2], [2.09, 10.77, 42.6], [2.08, 1.54, 42.25], [2.09, 5.7, 42.22], [0.22, 4.87, 40.99], [0.22, 2.23, 40.96], [0.22, 11.36, 41.16], [0.23, 7.23, 40.96], [2.09, 9.11, 39.93], [2.09, 3.51, 39.74], [0.23, 7.86, 38.64], [0.23, 10.5, 38.9], [0.23, 1.34, 38.76], [0.23, 5.49, 38.71], [2.09, 4.69, 37.44], [2.09, 2.06, 37.44], [2.09, 11.2, 37.45], [2.09, 7.05, 37.43], [0.23, 9.13, 36.45], [0.23, 3.37, 36.16], [2.05, 7.75, 35.06], [2.11, 10.38, 35.31], [2.1, 1.25, 35.16], [2.08, 5.4, 35.16], [0.22, 4.62, 33.9], [0.24, 1.98, 33.83], [0.24, 11.1, 33.98], [0.19, 6.98, 33.74], [2.03, 8.76, 32.75], [2.09, 3.23, 32.64], [0.04, 7.56, 31.35], [0.25, 10.17, 31.82], [0.24, 1.02, 31.64], [0.2, 5.24, 31.56], [2.08, 4.33, 30.42], [2.09, 1.69, 30.33], [2.12, 10.88, 30.5], [1.88, 6.68, 30.06], [0.23, 3.05, 29.36]], "relaxed_positions_A": [[0.93, 5.64, 7.24], [2.79, 8.57, 7.5], [2.79, 0.48, 8.44], [0.93, 9.96, 8.77], [2.79, 6.22, 9.14], [0.93, 4.21, 9.12], [0.93, 7.77, 10.37], [2.8, 10.9, 10.54], [0.93, 2.46, 11.73], [2.79, 5.42, 11.95], [2.79, 9.04, 13.07], [0.93, 7.04, 13.09], [2.79, 3.08, 13.61], [0.93, 1.07, 13.63], [0.93, 4.69, 14.73], [2.79, 7.66, 14.99], [0.93, 10.87, 16.11], [2.79, 2.34, 16.37], [2.79, 5.96, 17.47], [0.93, 3.95, 17.49], [2.79, 11.49, 18.01], [0.93, 9.49, 18.03], [0.93, 1.6, 19.14], [2.79, 4.57, 19.39], [0.93, 7.78, 20.51], [2.79, 10.75, 20.77], [2.79, 2.87, 21.87], [0.93, 0.86, 21.9], [2.79, 8.41, 22.41], [0.93, 6.4, 22.43], [0.93, 10.02, 23.58], [2.79, 1.47, 23.79], [0.86, 4.76, 24.66], [2.79, 7.64, 25.16], [2.74, 11.21, 26.43], [0.92, 9.21, 26.28], [2.66, 5.12, 26.47], [0.64, 3.14, 27.12], [0.94, 6.79, 27.81], [2.72, 9.71, 28.32], [0.23, 9.17, 43.15], [2.09, 7.93, 42.19], [2.09, 10.62, 42.59], [2.09, 1.39, 42.24], [2.09, 5.56, 42.21], [0.22, 4.73, 40.98], [0.23, 2.08, 40.95], [0.23, 11.22, 41.15], [0.23, 7.08, 40.95], [2.09, 8.97, 39.92], [2.09, 3.36, 39.74], [0.23, 7.72, 38.63], [0.23, 10.36, 38.89], [0.23, 1.2, 38.75], [0.23, 5.34, 38.7], [2.09, 4.55, 37.43], [2.09, 1.91, 37.43], [2.09, 11.05, 37.44], [2.09, 6.91, 37.43], [0.23, 8.98, 36.44], [0.23, 3.23, 36.15], [2.08, 7.65, 35.02], [2.1, 10.24, 35.26], [2.07, 1.1, 35.16], [2.11, 5.31, 35.17], [0.26, 4.52, 33.91], [0.2, 1.9, 33.87], [0.24, 11.03, 33.97], [0.22, 6.86, 33.73], [2.05, 8.83, 32.77], [2.08, 3.15, 32.63], [0.06, 7.57, 31.42], [0.26, 10.15, 31.78], [0.23, 0.98, 31.63], [0.22, 5.26, 31.57], [2.09, 4.37, 30.45], [2.09, 1.75, 30.42], [2.12, 10.92, 30.44], [1.89, 6.7, 30.09], [0.23, 3.09, 29.37]], "largest_force_eV_per_A": 0.03}, "notes_on_the_results": {"warnings": ["The Fermi level has reached r²SCAN's own valence band, whose carriers hold it back, so the barriers are less sure. The edges are read just behind the relaxed atoms.", "A negative barrier's size isn't reliable, since the edges were corrected after the charge had settled, and the k-mesh misses the band's extremum. It means that there is little or no barrier, and that the other is about the gap."]}, "run_times": ["structure search with the learned potential PET-MAD and D3 (80 atoms): 201 s on 16 vCPUs (AMD EPYC).", "r²SCAN+rVV10 potentials and edges of a bulk crystal in our DFT code (8 atoms): 6 s on 16 vCPUs (AMD EPYC).", "HSE06 band edges of a bulk crystal in our DFT code (8 atoms): 15 s on 16 vCPUs (AMD EPYC).", "r²SCAN+rVV10 relaxation of a slab in our DFT code, 5 runs (40 to 80 atoms): 45 to 251 s each on 16 vCPUs (AMD EPYC, Intel Xeon).", "r²SCAN+rVV10 single point of a slab in our DFT code, 5 runs (40 to 80 atoms): 56 to 573 s each on 16 vCPUs (AMD EPYC, Intel Xeon)."]}